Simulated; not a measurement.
{"film": "amorphous In–Ga–Zn oxide (In:Ga:Zn = 1:1:2)", "defect": "an oxygen vacancy", "series": "Oxygen vacancies in amorphous In–Ga–Zn oxide (In:Ga:Zn = 1:1:2), from site to site", "method": "Plane-wave PAW DFT in our DFT code, at the one k-point (¼, ¼, ¼) and at the film's own fixed lattice. r²SCAN found the structures, with the middle of a smooth cutoff at 330 eV in the searches and then at 540 eV. HSE06, DD-PBE0 and HISS are single points at those structures, at 510 eV. DD-PBE0 has 1/ε∞ = 0.28 of exact exchange, by the film's calculated ε∞, and HISS is a double range-separated hybrid. An even number of electrons was relaxed without spin, and then tested for a lower magnetic state in r²SCAN, but in the hybrids only at saddles with a narrow gap. \"HSE06, relaxed\" is no single point, but has each structure converged again in HSE06. At each charge DFT relaxed starting structures about the site, and for a full shell that stayed there a learned potential proposed more. The lowest form at the site was taken, which needn't be the lowest in the cell. Where hops were searched, it then settled, step by step, into any lower minimum that it reaches with its electrons kept, either over less than 0.2 eV or, if that minimum is no hop away, by a way no higher than its lowest hop. Values are for the settled form unless they say otherwise. A vacancy lies at that O site of the perfect film which is left over when all O are matched to those by the least movement, so it can move while trapped electrons stay on some of the same metals. An ionised one often settles at another site, and its main level then includes that move. Annealing, which wasn't done, would let an ionised one find lower sites and the glass close up further about it, and so raise its levels. A hop moves an O or H by over 1.5 Å to another site, or changes what an H is bonded to. It keeps any trapped electrons at every minimum and saddle on its way, and in r²SCAN has a barrier back of at least 0.15 eV. Its barrier is r²SCAN's highest saddle over the start, with no zero-point energy or correction for images. Where it has several, those within 0.1 eV of that one were tested too, and some lower ones, as where its prefactor is large. Its rate adds the waiting time over any of them that lengthens the wait by a quarter or more in some method. An untested one may still be the slowest. A rate is along that one way, and counts no time in any minimum but the start. A hop's end may fall further. A single hop may be undone, so these aren't the activation energies of diffusion. Climbing-image nudged elastic bands (NEBs) ran towards the likeliest neighbouring minima. A saddle was sought at each hump, and any that converged was relaxed down both sides, until saddles, or NEBs with no hump, joined the two ends, or a few rounds had run. The lowest hops found are given, with each sort of end in turn. Rates are from harmonic transition-state theory with quantum modes and no thermal expansion, times Skodje and Truhlar's tunnelling factor for a parabolic barrier. A prefactor is one saddle's rate divided by exp(−barrier/kT), so it includes the zero-point energy, which the barrier leaves out. Every method's rate has r²SCAN's prefactor, in which any other mode within 15 cm⁻¹ of zero counts as 15. The modes are the whole cell's, at the lower cutoff. Structures and charges are r²SCAN's. In, Ga and Zn count as bonded to O within 2.65, 2.35 and 2.5 Å, and to H within 2.45, 2.2 and 2.25. A bond to O is broken or made if it passes that by 0.15 Å on both sides. Coordinates are in Å from the O, the vacant site, the H or the middle of two H.", "film's_making": "The film is modelled by 8 cubic, periodic and stoichiometric cells of 162 atoms, with no surface and no hydrogen of their own. A learned potential cooled each from a melt, at 30 K/ps from 1,900 to 700 K, at no pressure. Most compositions were cooled more slowly, but those like this one then tend to crystallise. r²SCAN relaxed the cells to zero pressure, though a cube keeps a shear stress of about 1 GPa, and aged them: it put a vacancy (neutral, and +2) or a proton at each O, or a hydride beside each metal atom, relaxed, undid that and relaxed again, and kept any form that was over 0.04 eV lower with no O–O or metal–metal bond. A wider search can still find lower ones. A sputtered or ALD film isn't made so, and its structure may differ.", "known_errors": "At 34 sites r²SCAN's search was repeated with twice the effort and another seed. Of their 50 lowest barriers, 37 stayed within 0.05 eV. The rest moved by a median of 24%, and three several-fold, mostly as the defect began in another form. At the full cutoff and with opposite finite differences, 12 hops' r²SCAN prefactors moved by 0.08 of a decade (root mean square; 20%), but the harmonic approximation itself wasn't tested. Converged again in cells eight times as large, in r²SCAN at the lower cutoff, 61 barriers moved by 0.10 eV (root mean square; 12% of their mean), and most where the defect rearranges the film widely. Nine more had saddles whose filled level lay over r²SCAN's conduction edge or within 0.3 eV of it, and at least four of those ionised. Even with their electrons kept at the defect, the nine fell by 25% on average (17% in HSE06 at those structures), and two by over 75%. At the same structures, 31 r²SCAN barriers differed in VASP by 0.05 eV (root mean square; 6%). Against the RPA at the same structures, 36 barriers of defects with H were on average 12% lower in r²SCAN, and 7 to 8% in HSE06 and DD-PBE0, while HISS's scattered by 12%. For 24 of bare vacancies, the root mean square difference was 5% in HSE06 and DD-PBE0, 10% in r²SCAN and 14% in HISS. ", "lab_check": "We found no measured barrier or rate that is known to be this defect's, so these values are unchecked. Models of films' anneals and transistors' drift that were built on like calculations have missed their tests against measurements.", "cell": {"atoms": "In18 Ga18 Zn36 O90", "side_Å": 12.83, "film's_density_g/cm³": 5.67}, "site": "cell 5, site 81 (InGaZn2), an O that was chosen at random, apart from its cell's others", "charges": [{"charge": "+2", "start": {"vacant_O_site_in_the_perfect_film,_which_isn't_the_chosen_one": {"its_metals_(and_how_many_O_each_has)": "Zn at 1.93 Å (4 O), Zn at 1.95 Å (4 O), Zn at 2.02 Å (4 O), Zn at 2.10 Å (5 O)", "Bader_charge_e": -1.3, "electron's_potential_energy_over_the_mean_at_O_eV": 0.4}}, "search": "18 relaxations at neighbouring places, 53 NEBs and 58 saddles", "hops": [{"hop": "the vacancy moves", "saddles_on_the_way": 1, "film's_change": {"furthest_move": "O by 1.88 Å", "move_over_0.5_Å": "2 O and 2 Zn", "bonds_broken": "2 In–O, 1 Ga–O and 2 Zn–O", "bonds_made": "2 Zn–O"}, "saddle": {"its_unstable_mode_moves_most": "O", "moving_O's_metals": "Zn at 1.85 Å (3 O), Zn at 2.05 Å (4 O), Zn at 2.19 Å (5 O)", "atoms_within_3.5_Å_of_the_moving_O_xyz": "O 0.00 0.00 0.00; Zn -0.92 0.05 -1.60; Zn 1.17 -0.23 1.66; Zn -0.22 -2.17 0.22; Zn -1.58 0.75 1.86; O 1.85 1.51 1.16; In 2.21 1.20 -0.90; O -1.45 -1.84 -1.42; O 1.66 -1.96 1.09; O -0.01 0.02 3.14; O 0.05 3.18 -0.91; O -0.95 -2.41 2.14; O -3.23 0.06 1.00; In 0.54 3.20 1.11; Zn -3.17 -1.22 -0.59", "imaginary_wavenumber_cm⁻¹": 153}, "end": {"metals_about_the_emptied_site": "In2Zn2"}, "end_over_the_start_eV": {"r²SCAN": 0.23, "HSE06": 0.16, "DD-PBE0": 0.14, "HISS": 0.03, "HSE06, relaxed": 0.16}, "barrier_eV": {"r²SCAN": 0.51, "HSE06": 0.48, "DD-PBE0": 0.48, "HISS": 0.46, "HSE06, relaxed": 0.49}, "barrier's_range_across_methods": {"eV": 0.05, "percent_of_their_mean": 10}, "zero-point_change_eV": 0.0, "rates": {"100 °C": {"prefactor_THz": 5.0, "log10_of_the_rate_per_second": {"r²SCAN": 5.9, "HSE06": 6.2, "DD-PBE0": 6.2, "HISS": 6.5, "HSE06, relaxed": 6.1}, "range_in_decades": 0.7}, "250 °C": {"prefactor_THz": 5.3, "log10_of_the_rate_per_second": {"r²SCAN": 7.9, "HSE06": 8.1, "DD-PBE0": 8.1, "HISS": 8.3, "HSE06, relaxed": 8.0}, "range_in_decades": 0.5}, "400 °C": {"prefactor_THz": 5.5, "log10_of_the_rate_per_second": {"r²SCAN": 9.0, "HSE06": 9.1, "DD-PBE0": 9.1, "HISS": 9.3, "HSE06, relaxed": 9.1}, "range_in_decades": 0.4}}}, {"hop": "the vacancy moves", "saddles_on_the_way": 3, "at_the_highest": "a rearrangement on the way", "film's_change": {"furthest_move": "O by 2.62 Å", "move_over_0.5_Å": "6 O and 5 Zn", "bonds_broken": "3 In–O, 1 Ga–O and 5 Zn–O", "bonds_made": "2 In–O and 10 Zn–O"}, "saddle": {"its_unstable_mode_moves_most": "O", "moving_O's_metals": "Zn at 2.01 Å (5 O), Zn at 2.08 Å (5 O), Zn at 2.13 Å (5 O), Zn at 2.32 Å (4 O), In at 2.57 Å (6 O)", "atoms_within_3.5_Å_of_the_moving_O_xyz": "O 0.00 0.00 0.00; Zn 1.02 -1.32 -1.12; Zn -0.53 1.79 0.90; Zn -1.63 0.22 -1.35; Zn 2.06 0.92 0.54; In -1.17 -2.15 0.78; O -2.31 1.52 0.15; O -0.04 -0.69 -2.74; O 1.28 1.07 2.33; O 2.79 -0.72 -0.12; Ga -0.23 0.12 2.99; O -2.31 -1.64 -1.00; O -1.54 -1.11 2.44; O 0.19 -3.17 -0.50; O -1.40 1.56 2.80", "imaginary_wavenumber_cm⁻¹": 56}, "end": {"metals_about_the_emptied_site": "InGaZn2"}, "end_over_the_start_eV": {"r²SCAN": 0.56, "HSE06": 0.66, "DD-PBE0": 0.68, "HISS": 0.81, "HSE06, relaxed": 0.66}, "barrier_eV": {"r²SCAN": 0.87, "HSE06": 1.01, "DD-PBE0": 1.04, "HISS": 1.16, "HSE06, relaxed": 1.02}, "barrier's_range_across_methods": {"eV": 0.29, "percent_of_their_mean": 28}, "zero-point_change_eV": -0.09, "rates": {"100 °C": {"prefactor_THz": 360.0, "log10_of_the_rate_per_second": {"r²SCAN": 2.8, "HSE06": 0.9, "DD-PBE0": 0.6, "HISS": -1.1, "HSE06, relaxed": 0.8}, "range_in_decades": 3.9}, "250 °C": {"prefactor_THz": 280.0, "log10_of_the_rate_per_second": {"r²SCAN": 6.0, "HSE06": 4.7, "DD-PBE0": 4.5, "HISS": 3.2, "HSE06, relaxed": 4.6}, "range_in_decades": 2.8}, "400 °C": {"prefactor_THz": 250.0, "log10_of_the_rate_per_second": {"r²SCAN": 7.8, "HSE06": 6.8, "DD-PBE0": 6.6, "HISS": 5.7, "HSE06, relaxed": 6.8}, "range_in_decades": 2.2}}}, {"hop": "the vacancy moves", "saddles_on_the_way": 5, "at_the_highest": "a rearrangement on the way", "film's_change": {"furthest_move": "O by 1.84 Å", "move_over_0.5_Å": "6 O and 7 Zn", "bonds_broken": "1 In–O and 7 Zn–O", "bonds_made": "2 In–O and 7 Zn–O"}, "saddle": {"its_unstable_mode_moves_most": "O", "moving_O's_metals": "Zn at 1.88 Å (4 O), Zn at 2.00 Å (4 O), Zn at 2.08 Å (4 O), Zn at 2.44 Å (4 O)", "atoms_within_3.5_Å_of_the_moving_O_xyz": "O 0.00 0.00 0.00; Zn 0.95 0.65 1.49; Zn -0.66 -1.52 -1.12; Zn -1.81 0.93 -0.45; Zn 1.45 -0.23 -1.95; O -1.72 -0.21 -2.10; O -1.06 2.61 -1.07; O 1.17 -2.14 -1.80; O -0.05 0.10 3.17; O 1.30 2.50 1.66; Zn -1.77 -0.48 2.73; Zn -0.42 3.15 0.85; O -1.22 -3.20 -0.33; Zn -1.01 1.64 -2.89", "imaginary_wavenumber_cm⁻¹": 106}, "end": {"metals_about_the_emptied_site": "Zn4"}, "end_over_the_start_eV": {"r²SCAN": 0.21, "HSE06": 0.3, "DD-PBE0": 0.32, "HISS": 0.37, "HSE06, relaxed": 0.31}, "barrier_eV": {"r²SCAN": 1.01, "HSE06": 1.11, "DD-PBE0": 1.12, "HISS": 1.14, "HSE06, relaxed": 1.12}, "barrier's_range_across_methods": {"eV": 0.13, "percent_of_their_mean": 12}, "zero-point_change_eV": -0.01, "other_saddles_that_slow_it": [{"over_r²SCAN's_highest_eV": {"r²SCAN": -0.02, "HSE06": -0.02, "DD-PBE0": -0.02, "HISS": -0.03}, "imaginary_wavenumber_cm⁻¹": 55, "zero-point_change_eV": -0.01, "prefactor_THz": {"100 °C": 1.7, "250 °C": 1.8, "400 °C": 1.8}}], "rates": {"100 °C": {"prefactor_THz": 1.1, "log10_of_the_rate_per_second": {"r²SCAN": -1.7, "HSE06": -3.1, "DD-PBE0": -3.2, "HISS": -3.5, "HSE06, relaxed": -3.2}, "range_in_decades": 1.8}, "250 °C": {"prefactor_THz": 1.1, "log10_of_the_rate_per_second": {"r²SCAN": 2.2, "HSE06": 1.2, "DD-PBE0": 1.1, "HISS": 0.9, "HSE06, relaxed": 1.1}, "range_in_decades": 1.3}, "400 °C": {"prefactor_THz": 1.1, "log10_of_the_rate_per_second": {"r²SCAN": 4.3, "HSE06": 3.5, "DD-PBE0": 3.5, "HISS": 3.4, "HSE06, relaxed": 3.5}, "range_in_decades": 1.0}}, "notes": ["Its rates count the other saddle given too, while the barrier and the prefactor beside them are those of r²SCAN's highest alone. A height over it is from single points at both saddles, as the search left them, with spin tested only at a narrow gap. Relaxed HSE06 takes HSE06's."]}]}, {"charge": "0", "start": {"vacant_O_site_in_the_perfect_film": {"its_metals_(and_how_many_O_each_has)": "Zn at 1.94 Å (4 O), Zn at 2.00 Å (4 O), In at 2.12 Å (5 O), Ga at 2.14 Å (5 O)", "Bader_charge_e": -1.28, "electron's_potential_energy_over_the_mean_at_O_eV": -0.39}, "trapped_electrons": {"of_the_highest_filled_level": "Zn with 3 O has 14% (and gains 0.45 e), In with 4 O has 13% (and gains 0.47 e), Zn with 3 O has 10% (and gains 0.28 e)", "closest_of_those_metals": "Zn–Zn at 2.49 Å, against 2.83 in the perfect film"}}, "search": "13 relaxations at neighbouring places, 13 NEBs and 11 saddles", "ionising": "It can give electrons to the conduction band. In r²SCAN the lowest such way found has its top 1.19 eV over the start. That is only an upper bound, and has no rate, since the band lies well over its true edge at this k-point. That way is lower than any hop that was found at this charge, so in r²SCAN it would probably ionise first.", "hops": [{"hop": "the vacancy moves", "saddles_on_the_way": 1, "film's_change": {"furthest_move": "O by 3.04 Å", "move_over_0.5_Å": "1 O", "bonds_broken": "2 In–O", "bonds_made": "1 In–O and 2 Zn–O"}, "saddle": {"its_unstable_mode_moves_most": "O", "moving_O's_metals": "Ga at 1.86 Å (4 O), Zn at 1.94 Å (4 O), Zn at 2.04 Å (4 O)", "atoms_within_3.5_Å_of_the_moving_O_xyz": "O 0.00 0.00 0.00; Ga 1.20 1.06 0.94; Zn -1.09 0.62 -1.48; Zn 0.21 -1.78 -0.97; Zn -0.36 -1.27 2.17; O 1.58 -0.30 2.19; O -2.65 0.63 -0.37; O 1.68 2.17 -0.48; O -0.28 -2.66 0.83; In 2.41 0.16 -1.82; O -1.81 0.05 2.71; In -2.60 1.49 1.51; O -0.39 2.32 -2.40; O -1.49 -2.61 -1.69", "imaginary_wavenumber_cm⁻¹": 79}, "end": {"trapped_electrons": {"of_the_highest_filled_level": "Ga with 4 O has 19% (and gains 0.70 e), In with 4 O has 12% (and gains 0.42 e)", "closest_of_those_metals": "Ga–In at 2.82 Å, against 3.49 in the perfect film"}, "metals_about_the_emptied_site": "In2GaZn"}, "end_over_the_start_eV": {"r²SCAN": 0.3, "HSE06": 0.25, "DD-PBE0": 0.26, "HISS": 0.29, "HSE06, relaxed": 0.26}, "barrier_eV": {"r²SCAN": 1.76, "HSE06": 1.9, "DD-PBE0": 2.0, "HISS": 2.27, "HSE06, relaxed": 1.92}, "barrier's_range_across_methods": {"eV": 0.51, "percent_of_their_mean": 26}, "zero-point_change_eV": -0.06, "rates": {"100 °C": {"prefactor_THz": 360.0, "log10_of_the_rate_per_second": {"HSE06": -11.0, "DD-PBE0": -12.5, "HISS": -16.1}, "range_in_decades": 5.1}, "250 °C": {"prefactor_THz": 300.0, "log10_of_the_rate_per_second": {"HSE06": -3.8, "DD-PBE0": -4.8, "HISS": -7.4}, "range_in_decades": 3.6}, "400 °C": {"prefactor_THz": 270.0, "log10_of_the_rate_per_second": {"HSE06": 0.2, "DD-PBE0": -0.6, "HISS": -2.6}, "range_in_decades": 2.8}}, "notes": ["At the saddle, in r²SCAN and relaxed HSE06, the highest filled level lies over the conduction edge or within 0.3 eV of it, so in a larger cell the band may take its electrons."]}]}], "note_on_the_runs": "A run of rough relaxations has up to four, with the time of all and the steps of the longest.", "run_times": ["rough r²SCAN relaxations of a search, in our DFT code, 10 runs (161 atoms): 113 to 389 s each on 8 vCPUs (AMD EPYC, Intel Xeon).", "rough r²SCAN bands, with their saddles and descents, in our DFT code, 66 runs (161 atoms): 78 to 1,327 s each on 8 vCPUs (AMD EPYC, Intel Xeon).", "r²SCAN saddle search and single point, in our DFT code, 5 runs (161 atoms): 310 to 679 s each on 8 vCPUs (AMD EPYC, Intel Xeon).", "single points in HSE06, DD-PBE0, HISS, with the search for lower states, in our DFT code, 6 runs (161 atoms): 37 to 59 s each on one H200.", "HSE06 saddle search and single point, in our DFT code, 3 runs (161 atoms): 24 to 30 s each on one H200.", "r²SCAN relaxation and single point, in our DFT code, 4 runs (161 atoms): 191 to 337 s each on 8 vCPUs (AMD EPYC, Intel Xeon).", "HSE06 relaxation and single point, in our DFT code, 3 runs (161 atoms): 19 to 23 s each on one H200.", "the whole cell's rough r²SCAN force constants, by finite differences, in our DFT code, 5 runs (161 atoms): 151 to 171 s each on one H200.", "single points in HSE06, DD-PBE0, HISS, with the search for lower states, in our DFT code, 2 runs (161 atoms): 48 to 94 s each on one H100.", "HSE06 saddle search and single point, in our DFT code (161 atoms): 39 s on one H100.", "HSE06 relaxation and single point, in our DFT code (161 atoms): 35 s on one H100.", "the whole cell's rough r²SCAN force constants, by finite differences, in our DFT code, 2 runs (161 atoms): 160 to 187 s each on one H100.", "single points in r²SCAN, HSE06, DD-PBE0, HISS, with the search for lower states, in our DFT code, 2 runs (161 atoms): 43 to 46 s each on one H100."]}